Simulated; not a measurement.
{"formula": "Na7Ga2P5", "space_group": "P2_1/m", "property": "effective masses", "method": {"name": "r²SCAN without spin–orbit coupling or phonons, as the bare bands' conductivity masses, averaged over each edge's carriers at 300 K", "program": "The DFT code and BoltzTraP2 26.3.1", "known_error": "In our tests against HSE06 with spin–orbit coupling, r²SCAN's mean masses were 8% off for the electrons of 12 semiconductors and 13% off for the holes of nine, which were mostly too light."}, "notes": ["A carrier's mass is the harmonic mean over directions.", "The distance to the next band is the least at one k-point, among the states within 0.1 eV of the edge.", "Coordinates of k are in the reciprocal axes of the conventional cell.", "The remaining notes are on the crystal's structure and ground state.", "The gap in r²SCAN is typically 20 to 30% too narrow, by our tests."], "structure": {"cell": {"a": 7.017, "b": 12.292, "c": 7.437, "beta": 118.03}, "sites": [["Na", "2e", 0.0661, 0.25, 0.2593], ["Na", "2e", 0.2536, 0.25, 0.8467], ["Na", "2e", 0.6167, 0.25, 0.4072], ["Na", "4f", 0.3076, 0.5783, 0.8847], ["Na", "4f", 0.3922, 0.075, 0.5832], ["Ga", "4f", 0.0864, 0.5869, 0.1699], ["P", "2e", 0.7103, 0.25, 0.8307], ["P", "4f", 0.027, 0.5878, 0.4668], ["P", "4f", 0.2672, 0.0759, 0.1436]], "relaxed_in": "r²SCAN", "starting_structure": "a guess, made by putting other elements into another crystal's structure, and relaxing or resizing it with learned potentials"}, "values": {"electron_mass_mₑ": 0.48, "electron_masses_by_direction_mₑ": {"along b": 0.21, "along [10−1]": 0.87, "at 3° from [101]": 2.4}, "electron_density_of_states_mass_mₑ": 0.98, "effective_density_of_conduction_states_at_300_K_per_cm3": 2.4e+19, "conduction_bottom_at": "Γ", "distance_to_the_next_conduction_band_eV": 0.04, "hole_mass_mₑ": 1.1, "hole_masses_by_direction_mₑ": {"at 10° from the normal to the bc plane": 0.61, "along b": 1.1, "at 10° from c": 6.7}, "hole_density_of_states_mass_mₑ": 1.8, "effective_density_of_valence_states_at_300_K_per_cm3": 6.2e+19, "valence_top_at": "zone-boundary point k = (0.5, 0, −0.5)", "distance_to_the_next_valence_band_eV": 0.21}, "ground_state": {"method": "r²SCAN", "program": "dft", "energy_above_hull_meV_per_atom": 0, "magnetic_order": "none"}, "run_times": {"this_property": ["r²SCAN single point with band energies, 6 runs (28 atoms, 18 k-points): from 19 s (bands at 39 k-points) to 1.7 min (bands at 320 k-points) on 16 vCPUs (Intel Xeon), summing to 5.8 min.", "r²SCAN single point with band energies (28 atoms, 18 k-points, bands at 2 k-points): 28 s on 4 vCPUs (Intel Xeon).", "BoltzTraP2, band interpolation and Boltzmann transport (28 atoms, 5 bands, 760 irreducible k-points): 15 s on 4 vCPUs (Intel Xeon).", "Together these used 96 vCPU-minutes."]}}